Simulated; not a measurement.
{"property": "how strain changes a point defect's energies", "host": "crystalline InGaZnO4 with Ga and Zn ordered", "formula": "InGaZnO4", "defect": "In on a site of Zn", "symbol": "In_Zn", "method": "Plane-wave PAW DFT, in a supercell of 168 sites with one k-point away from Γ, Gaussian smearing of 0.01 eV and no symmetry, at 0 K and without vibrations, dispersion or spin–orbit coupling. Each charge starts from its own lowest site, structure and spin, which a search of many sites, rebonded shapes and random moves had found in r²SCAN and HSE06, without strain. HSE06 relaxed the atoms to 0.005 eV/Å without strain, and to 0.01 at each strain of the series. DD-r²SCAN and r²SCAN each moved the atoms again, without strain. Each method has its own lattice and elastic constants, and its cutoff's middle is 510 eV in HSE06, 570 eV in DD-r²SCAN and 570 eV in r²SCAN. DD-r²SCAN is a dielectric-dependent global hybrid on r²SCAN, whose 24.7% of exact exchange is the inverse of r²SCAN's optical permittivity. Each relaxed cell was searched for lower electronic states. A strained one starts from the unstrained structure and magnetic order, so another form may come lower under strain. Dipoles come from the stress less the perfect supercell's, averaged over the defect's own symmetry. Charged formation energies have Kumagai and Oba's correction, with r²SCAN's static permittivity and its slope in the strain. Their dipoles take the band edge's own slope, in place of the program's estimated offset.", "known_error": "Against measurements, and as a share of their mean size, HSE06 missed the volumes of 12 dopants in Si, Ge, GaAs and diamond by 20% on average, the pressure shifts of 16 levels in Si, Ge, GaAs and InP by 19%, and the traceless dipoles of 6 defects in Si and diamond by 26%, with every clear sign right. Most of those levels' shifts are largely the band's own. No other host was checked, and so no oxide or nitride.", "definitions": "Strain and stress are positive in tension. The conventional cell's a lies along x and its b in the plane of x and y, and tensors are listed as xx, yy, zz, yz, xz and xy. The elastic dipole is minus the formation energy's slope in the strain, with the atoms' chemical potentials fixed. The relaxation volume is that energy's slope in the pressure, where 1 Å³ is 6.24 meV/GPa. It's the crystal's change of volume at a fixed number of sites. An atom's listed neighbours are only its nearest, and may leave out bonds that are over about a tenth longer. A charged defect's values depend on where its electrons go, and have the Fermi level tied to the valence band's top unless they name the conduction band. Where a strain splits either edge, dipoles and slopes take its mean, while the series takes the highest valence state and the lowest conduction one. Under biaxial strain the crystal is a film on the named plane with a free face, and under uniaxial stress a bar along the named direction with free sides, both by linear elasticity. The values hold only for the printed form and its copies under the host's symmetry. Any form on an unlike site or along an unlike bond wasn't strained, though it can lie close in energy and have slopes of the other sign.", "notes": [], "host_crystal": {"space_group": "P2/m", "a_b_c_Å": {"HSE06": [5.751, 3.292, 8.862], "DD-r²SCAN": [5.718, 3.272, 8.774], "r²SCAN": [5.758, 3.296, 8.828]}, "β_in_HSE06_degrees": 103.1, "volume_per_atom_Å3": {"HSE06": 11.67, "DD-r²SCAN": 11.42, "r²SCAN": 11.65}, "bulk_modulus_GPa": {"HSE06": 171, "DD-r²SCAN": 189, "r²SCAN": 176}, "elastic_constants_in_HSE06_GPa": {"C11": 278, "C12": 146, "C13": 133, "C15": 8, "C22": 283, "C23": 132, "C25": -10, "C33": 206, "C35": 2, "C44": 73, "C46": -11, "C55": 71, "C66": 66}, "band_gap_eV": {"HSE06": 3.03, "DD-r²SCAN": 4.2, "r²SCAN": 1.79}, "gap_under_pressure_meV_per_GPa": {"HSE06": 23.1, "DD-r²SCAN": 23.0, "r²SCAN": 19.7}, "dipole_to_add_per_unit_charge_for_the_conduction_band_in_HSE06_eV": [6.1, 8.3, 1.0, 0.0, 0.0, 0.0]}, "states": [{"charge": 1, "net_spin_μB": 0, "structure_in_HSE06": {"point_group_within_0.1_Å": "m", "in_words": "One In has 4 O at 2.04 to 2.06 Å and 1 O at 2.25 Å, and lies on a site of Zn, which in the perfect crystal has 5 neighbours at a mean 2.06 Å.", "nearest_atoms_Å": ["In 0.00 0.00 0.00", "O -1.05 -1.72 0.31", "O -1.06 1.72 0.31", "O 2.05 0.00 0.23", "O 0.04 0.00 -2.06", "O -0.11 0.00 2.25"]}, "Bader_charges_and_volumes_in_HSE06": "In +1.95 e and 12.6 Å³; the perfect host's Ga +1.99 e and 8.0 Å³; the perfect host's In +1.98 e and 11.6 Å³; the perfect host's O -1.33 e and 13.1 Å³; the perfect host's Zn +1.35 e and 9.8 Å³", "elastic_dipole_eV": {"HSE06": [7.8, 5.5, 11.8, 0.0, 0.1, 0.0], "DD-r²SCAN": [8.5, 6.1, 12.8, 0.0, -0.1, 0.0], "r²SCAN": [8.7, 6.5, 12.7, 0.0, -0.3, 0.0]}, "relaxation_volume_Å3": {"HSE06": 8.8, "DD-r²SCAN": 8.5, "r²SCAN": 9.2}, "relaxation_volume_with_the_Fermi_level_at_the_conduction_band_Å3": {"HSE06": 12.5, "DD-r²SCAN": 12.2, "r²SCAN": 12.3}, "slopes_of_the_formation_energy": {"meV_per_%_of_biaxial_strain": {"(0 0 1)": {"HSE06": 19, "DD-r²SCAN": 12, "r²SCAN": 5}}, "meV_per_%_of_strain_under_uniaxial_stress": {"[1 0 0]": {"HSE06": -8, "DD-r²SCAN": -12, "r²SCAN": -12}}}}], "agreement_of_the_methods": "Each of the defect's volumes and slopes has 3 methods. Of the 4 that aren't close to zero, they agree on every sign, and their range is a median 21% of the largest size.", "series_in_HSE06": {"hydrostatic_pressure": {"volume_change_%": [-1.5, 0.0, 1.5], "pressure_GPa": [2.68, 0.0, -2.45], "band_gap_eV": [3.092, 3.032, 2.974], "charge_+1": {"change_in_formation_energy_meV": [144, 0, -138], "the_same_at_the_conduction_band_meV": [203, 0, -196], "mean_distance_from_In_to_its_5_nearest_O_Å": [2.083, 2.093, 2.102]}}, "biaxial_strain_on_(0 0 1)": {"strain_%": [-2.0, -1.0, 0.0, 1.0, 2.0], "stress_GPa": [-5.47, -2.64, 0.0, 2.47, 4.77], "volume_change_per_unit_strain": 0.71, "band_gap_eV": [3.303, 3.166, 3.032, 2.904, 2.783], "rise_of_the_valence_top_beyond_its_mean_slope_meV": [0, 0, 0, -1, -5], "charge_+1": {"change_in_formation_energy_meV": [-29, -17, 0, 20, 42], "the_same_at_the_conduction_band_meV": [242, 116, 0, -108, -208], "mean_distance_from_In_to_its_5_nearest_O_Å": [2.093, 2.093, 2.093, 2.093, 2.094]}}, "uniaxial_stress_along_[1 0 0]": {"strain_%": [-1.0, 0.0, 1.0], "stress_GPa": [-1.73, 0.0, 1.7], "volume_change_per_unit_strain": 0.24, "band_gap_eV": [3.063, 3.032, 3.002], "charge_+1": {"change_in_formation_energy_meV": [8, 0, -8], "the_same_at_the_conduction_band_meV": [38, 0, -38], "mean_distance_from_In_to_its_5_nearest_O_Å": [2.092, 2.093, 2.093]}}}, "run_times": ["HSE06 relaxation and search for lower states of the perfect supercell, in the DFT code (168 atoms): 39 s on one H100.", "HSE06 relaxation and search for lower states, in the DFT code (168 atoms): 32 s on one H100.", "HSE06 relaxations and searches for lower states under strain of the perfect supercell, in the DFT code, 3 runs (168 atoms): 62 to 110 s each on one H200.", "HSE06 relaxations and searches for lower states under strain, in the DFT code (168 atoms): 201 s on one H200.", "DD-r²SCAN relaxation and search for lower states of the perfect supercell, in the DFT code (168 atoms): 48 s on one H200.", "DD-r²SCAN relaxation and search for lower states, in the DFT code (168 atoms): 45 s on one H200.", "r²SCAN relaxation and search for lower states of the perfect supercell, in the DFT code (168 atoms): 88 s on 16 vCPUs (AMD EPYC).", "r²SCAN relaxation and search for lower states, in the DFT code (168 atoms): 108 s on 16 vCPUs (AMD EPYC)."]}